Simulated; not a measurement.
{"material": "F-43m BAs(110) on Pbam PbZrO₃(100)", "family": "junctions of semiconductors and insulators", "design": {"substrate": "PbZrO3", "film": "BAs", "fit": 1}, "method": "One abrupt interface between two stoichiometric slabs in vacuum, at 0 K, with the film strained to the substrate. Indices are on the axes of each space group's standard setting. Each crystal was relaxed beforehand in r²SCAN+rVV10 in VASP. The learned potential PET-MAD ranked its faces and endings, and with D3 chose the arrangement, and but for magnetic metals and some other magnets set the film's thinning and inner displacements and each slab's far face, which DFT holds as they are. r²SCAN+rVV10 in our DFT code (PAW, 480 eV, dipole correction) relaxed up to 6 Å on each side of the interface, and the same atoms of each slab alone, for up to three pairs of endings. The values are those of the pair with the highest work of separation less the cost of its two cuts, which is the potential's less what the bare slabs gain in DFT. Band edges are those of the unstrained bulk crystals in HSE06, plus any spin–orbit shift from r²SCAN in VASP, lined up by the atoms' potentials in each slab's middle, and followed to the interface along any field there.", "check_against_measurements": {"summary": "The valence offsets were compared with published measurements on 103 pairs, whatever face was measured, and the conduction offsets on 40, many of them derived from measured gaps. They were 0.91 and 0.93 eV off (root mean square). Half of the valence offsets were within 0.38 eV, but 19 missed by over 1 eV, and the worst by 3.9 eV. Sorted afterwards, those with a face that is said to be made neutral by a partly filled plane, or with a warning of a field, did no better than predicting no change, and those with a gap of over 6 eV were about 1.2 eV off. The work and the dipole are unchecked. About a fifth of the library was added after this comparison: most of its magnets, ordered alloys and semimetals, every crystal of over 24 atoms, and those with Pr, Nd or a noble gas.", "properties": {"valence offset": {"bar": "missed, with a mean error in a change of 0.92 eV, against a bar of 0.35 and 1.76 for predicting no change", "least_change_taken_as_resolved": "0.95 eV"}, "conduction offset": {"bar": "missed, with a mean error in a change of 0.70 eV, against a bar of 0.35 and 1.42 for predicting no change", "least_change_taken_as_resolved": "0.95 eV"}}}, "known_limit": "Our DFT code often warns that a k-mesh, which is shifted off Γ, lacks the crystal's symmetry. For 107 bulk crystals with that warning, the HSE06 gaps were within 0.1 eV of VASP's. Its effect on the slabs is untested.", "warnings": ["Only those faces of PbZrO₃ that have small cells were tried, so it may have one of lower energy.", "Nothing tests how far the two crystals would react in time, or whether this interface could be grown. Other faces, endings or oxygen contents can give very different values."], "caution": "Some of these results are doubtful; see the notes after them.", "substrate": {"formula": "PbZrO3", "space_group": "Pbam", "lattice_lengths_A": [5.88, 11.804, 8.193], "face": "(100)", "cells_in_the_ending": 1, "outer_planes_before_relaxing": "O₂, Pb₂Zr₂ at 0.4 Å, O₆ at 1.7 Å, O₂ at 1.9 Å (the cut goes through a plane of Pb₃Zr₄O₃, and leaves it partly filled, with Pb₂Zr₂O)", "on_the_relaxed_bare_face": "each element's outermost atom lies at a depth of 0.0 Å for O, 0.6 Å for Zr and 0.8 Å for Pb", "hse06_gap_eV": 3.53, "r2scan_rvv10_gap_without_spin_orbit_coupling_eV": 3.12, "spin_orbit_coupling_included": true, "bare_ionisation_energy_eV": 5.63, "bare_electron_affinity_eV": 2.1}, "film": {"formula": "BAs", "space_group": "F-43m", "lattice_lengths_A": [4.78, 4.78, 4.78], "face": "(110)", "cells_in_the_ending": 1, "outer_planes_before_relaxing": "BAs, BAs at 1.7 Å", "on_the_relaxed_bare_face": "each element's outermost atom lies at a depth of 0.0 Å for As and 0.5 Å for B", "note": "The lattice lengths are the unstrained crystal's, and the bare levels the strained film's.", "hse06_gap_eV": 1.75, "r2scan_rvv10_gap_without_spin_orbit_coupling_eV": 1.34, "spin_orbit_coupling_included": true, "bare_ionisation_energy_eV": 5.44, "bare_electron_affinity_eV": 3.68}, "fit": "6 cells of BAs(110) on 1 of PbZrO₃(100), with [1-1-1] along [001], in 96.7 Å² and 308 atoms; the film is strained by +0.8% and −1.1% in the plane and +0.1% along its normal", "values": {"valence_offset_eV": 0.63, "conduction_offset_eV": -1.15, "work_of_separation_J_per_m2": 0.65, "shortest_distance_across_A": 1.41, "interface_dipole_eV": 0.43, "alignment": "straddling (type I), with the lower conduction edge in BAs and the higher valence edge in BAs"}, "standard_errors": {}, "definitions": {"valence_offset_eV": "The film's valence edge less the substrate's.", "conduction_offset_eV": "The film's conduction edge less the substrate's.", "work_of_separation_J_per_m2": "The energy to part the interface into two relaxed slabs, with the film still strained.", "shortest_distance_across_A": "The shortest distance between an atom of the substrate and one of the film.", "interface_dipole_eV": "How far joining raises the film's levels against the substrate's, from where a common vacuum level puts them."}, "search": ["the learned potential PET-MAD, with D3's dispersion, relaxed 32 placings of 2 pairs of endings, and has a work of separation of 0.76 J/m² for this one", "PbZrO₃ ends, before relaxing and in one cell of its face, in O₂, Pb₂Zr₂ at 0.4 Å, O₆ at 1.7 Å, O₂ at 1.9 Å (the cut goes through a plane of Pb₃Zr₄O₃, and leaves it partly filled, with Pb₂Zr₂O)", "BAs ends, before relaxing and in one cell of its face, in BAs, BAs at 1.7 Å"], "other_endings": ["in the same DFT with PbZrO₃ ending in PbO₂, PbZr₂ at 0.4 Å, O₆ at 1.7 Å, O₂ at 1.9 Å (the cut goes through a plane of Pb₂Zr₄O₂, and leaves it partly filled, with PbZr₂O₂), which ranks 0.05 J/m² behind: valence offset +0.74 eV, conduction offset −1.04 eV, dipole +0.68 eV and work of separation 0.59 J/m², with a bare ionisation energy of 5.50 eV for PbZrO₃ and B–O nearest across (its joined cell's furthest atom, of O, moved 0.99 Å)"], "bonding": "shortest distance across 1.41 Å (B–O, the film's atom first); contacts within 1.17 times their covalent radii and 0.7 Å of both atoms' shortest: B–O 1.0 per nm² at 1.41 Å, As–Zr 2.1 per nm² at 2.78–3.08 Å", "structure": {"cell_A": [[8.193, 0.0, 0.0], [0.0, 11.804, 0.0], [0.0, 0.0, 60.48]], "symbols": "O O Zr Zr Pb Pb O O O O O O O O O Pb Pb O Zr Zr Zr Zr O Pb Pb O O O O O O O O O O Pb Pb O Zr Zr Zr Zr O Pb Pb O O O O O O O O O O Pb Pb O Zr Zr Zr Zr O Pb Pb O O O O O O O O O O Pb Pb O Zr Zr Zr Zr O Pb Pb O O O O O O O O O O Pb Pb O Zr Zr Zr Zr O Pb Pb O O O O O O O O O O Pb Pb O Zr Zr Zr Zr O Pb Pb O O O O O O O O O Pb Pb Zr Zr O O B As B As B As B As B As B As B As B As B As B As B As B As B As B As B As B As B As B As B As B As B As B As B As B As B As B As B As B As B As B As B As B As B As B As B As B As B As B As B As B As B As B As B As B As B As B As B As B As B As B As B As B As B As B As B As B As B As B As B As B As B As B As B As B As B As B As B As B As B As B As B As B As B As B As B As B As B As B As B As B As B As B As B As B As", "substrate_atoms": 140, "positions_from_the_learned_potential_A": [[0.01, 1.43, 7.45], [4.1, 1.38, 7.51], [2.07, 1.3, 8.07], [6.13, 1.26, 8.05], [8.16, 4.05, 8.21], [4.18, 4.57, 8.27], [1.9, 2.95, 9.08], [6.3, 2.93, 9.03], [5.84, 5.67, 9.23], [2.52, 5.72, 9.25], [6.1, 11.78, 9.43], [2.06, 11.71, 9.34], [6.6, 8.8, 9.53], [1.73, 8.58, 9.76], [0.02, 4.57, 10.43], [3.66, 7.38, 10.4], [8.13, 7.49, 8.91], [4.12, 3.99, 10.65], [6.16, 10.19, 10.81], [1.99, 10.26, 10.84], [6.13, 4.52, 10.9], [2.07, 4.44, 10.87], [4.07, 9.98, 10.99], [8.17, 1.46, 11.15], [4.15, 1.39, 11.19], [8.19, 10.74, 11.26], [6.38, 2.8, 12.1], [1.81, 2.85, 12.15], [2.43, 0.03, 12.3], [5.75, 0.02, 12.32], [2.3, 5.98, 12.19], [5.98, 5.85, 12.36], [1.86, 9.05, 12.6], [6.35, 9.03, 12.56], [0.0, 1.11, 13.49], [4.1, 10.35, 13.5], [0.0, 10.28, 13.54], [4.1, 1.86, 13.63], [2.05, 7.37, 13.73], [6.14, 7.37, 13.73], [2.05, 1.47, 13.83], [6.14, 1.47, 13.83], [4.1, 7.76, 13.93], [0.0, 4.38, 14.02], [4.1, 4.45, 14.06], [0.0, 7.01, 14.08], [1.79, 3.09, 15.07], [6.41, 3.09, 15.07], [5.75, 5.9, 15.25], [2.44, 5.9, 15.25], [5.96, 0.0, 15.25], [2.23, 0.0, 15.25], [6.41, 8.72, 15.43], [1.79, 8.72, 15.43], [0.0, 4.79, 16.43], [4.1, 7.35, 16.44], [0.0, 7.42, 16.48], [4.1, 4.04, 16.57], [6.14, 10.34, 16.67], [2.05, 10.34, 16.67], [6.14, 4.43, 16.77], [2.05, 4.43, 16.77], [4.1, 9.95, 16.87], [0.0, 1.52, 16.96], [4.1, 1.45, 17.0], [0.0, 10.69, 17.02], [6.41, 2.82, 18.01], [1.79, 2.82, 18.01], [2.44, 0.0, 18.19], [5.75, 0.0, 18.19], [2.23, 5.9, 18.19], [5.96, 5.9, 18.19], [1.79, 8.99, 18.37], [6.41, 8.99, 18.37], [0.0, 1.11, 19.37], [4.1, 10.35, 19.38], [0.0, 10.28, 19.42], [4.1, 1.86, 19.51], [2.05, 7.37, 19.61], [6.14, 7.37, 19.61], [2.05, 1.47, 19.71], [6.14, 1.47, 19.71], [4.1, 7.76, 19.81], [0.0, 4.38, 19.9], [4.1, 4.45, 19.94], [0.0, 7.01, 19.96], [1.79, 3.09, 20.95], [6.41, 3.09, 20.95], [5.75, 5.9, 21.13], [2.44, 5.9, 21.13], [5.96, 0.0, 21.13], [2.23, 0.0, 21.13], [6.41, 8.72, 21.31], [1.79, 8.72, 21.31], [0.0, 4.79, 22.31], [4.1, 7.35, 22.32], [0.0, 7.42, 22.36], [4.1, 4.04, 22.45], [6.14, 10.34, 22.55], [2.05, 10.34, 22.55], [6.14, 4.43, 22.65], [2.05, 4.43, 22.65], [4.1, 9.95, 22.75], [0.02, 1.52, 22.89], [4.1, 1.42, 22.9], [8.19, 10.6, 22.89], [6.48, 2.86, 23.92], [1.71, 2.9, 23.96], [2.45, 0.08, 23.99], [5.76, 0.06, 24.01], [2.2, 5.99, 23.97], [5.99, 6.01, 23.97], [1.89, 9.1, 24.35], [6.27, 9.04, 24.32], [0.01, 1.06, 25.15], [4.06, 10.33, 25.19], [8.18, 10.28, 25.3], [4.13, 1.84, 25.53], [2.05, 7.31, 25.41], [6.11, 7.3, 25.47], [2.07, 1.55, 25.65], [6.18, 1.47, 25.58], [4.06, 7.88, 25.76], [0.11, 4.19, 25.93], [4.63, 3.95, 27.44], [8.17, 7.24, 25.69], [1.62, 2.97, 26.88], [6.54, 3.02, 26.85], [5.61, 5.94, 27.01], [2.25, 6.22, 27.12], [6.2, 11.73, 26.98], [1.94, 11.72, 26.95], [6.44, 8.67, 27.38], [1.52, 8.82, 27.6], [4.04, 7.35, 28.05], [0.21, 6.98, 28.09], [6.05, 10.32, 28.26], [2.02, 10.52, 28.4], [4.02, 10.18, 28.34], [8.11, 10.64, 29.41], [2.16, 5.04, 52.5], [0.22, 5.21, 53.03], [2.33, 8.21, 51.2], [3.02, 6.27, 51.19], [2.33, 5.26, 49.48], [0.27, 5.26, 49.5], [7.79, 4.28, 47.81], [3.01, 6.25, 47.81], [2.33, 5.26, 46.12], [0.28, 5.26, 46.11], [7.79, 4.28, 44.42], [3.01, 6.25, 44.42], [2.33, 5.26, 42.73], [0.28, 5.26, 42.73], [2.33, 8.21, 41.04], [3.01, 6.25, 41.04], [2.33, 5.26, 39.35], [0.28, 5.26, 39.35], [7.79, 4.28, 37.65], [3.01, 6.25, 37.65], [2.33, 5.26, 35.96], [0.28, 5.26, 35.96], [7.78, 4.26, 34.29], [3.0, 6.24, 34.28], [2.31, 5.23, 32.6], [0.27, 5.27, 32.59], [7.63, 4.08, 31.22], [2.94, 6.17, 30.82], [2.16, 10.94, 52.5], [0.22, 11.11, 53.03], [2.33, 2.31, 51.2], [3.02, 0.36, 51.19], [2.33, 11.16, 49.48], [0.27, 11.16, 49.5], [7.79, 10.18, 47.81], [3.01, 0.34, 47.81], [2.33, 11.16, 46.12], [0.28, 11.16, 46.11], [7.79, 10.18, 44.42], [3.01, 0.34, 44.42], [2.33, 11.16, 42.73], [0.28, 11.16, 42.73], [2.33, 2.31, 41.04], [3.01, 0.34, 41.04], [2.33, 11.16, 39.35], [0.28, 11.16, 39.35], [7.79, 10.18, 37.65], [3.01, 0.34, 37.65], [2.33, 11.16, 35.96], [0.28, 11.16, 35.96], [7.8, 10.19, 34.24], [3.01, 0.35, 34.28], [2.33, 11.18, 32.59], [0.29, 11.18, 32.51], [7.83, 10.22, 30.74], [2.94, 0.33, 30.77], [4.89, 3.07, 52.5], [2.95, 3.24, 53.03], [5.06, 6.24, 51.2], [5.75, 4.3, 51.19], [5.06, 3.29, 49.48], [3.0, 3.29, 49.5], [2.33, 2.31, 47.81], [5.74, 4.28, 47.81], [5.06, 3.29, 46.12], [3.01, 3.3, 46.11], [2.33, 2.31, 44.42], [5.74, 4.28, 44.42], [5.06, 3.29, 42.73], [3.01, 3.3, 42.73], [5.06, 6.24, 41.04], [5.74, 4.28, 41.04], [5.06, 3.29, 39.35], [3.01, 3.3, 39.35], [2.33, 2.31, 37.65], [5.74, 4.28, 37.65], [5.06, 3.29, 35.96], [3.01, 3.3, 35.96], [2.33, 2.3, 34.29], [5.73, 4.28, 34.27], [5.05, 3.31, 32.55], [3.01, 3.31, 32.58], [2.13, 2.13, 31.23], [5.69, 4.27, 30.72], [4.89, 8.98, 52.5], [2.95, 9.14, 53.03], [5.06, 0.34, 51.2], [5.75, 10.2, 51.19], [5.06, 9.19, 49.48], [3.0, 9.19, 49.5], [2.33, 8.21, 47.81], [5.74, 10.18, 47.81], [5.06, 9.2, 46.12], [3.01, 9.2, 46.11], [2.33, 8.21, 44.42], [5.74, 10.18, 44.42], [5.06, 9.2, 42.73], [3.01, 9.2, 42.73], [5.06, 0.34, 41.04], [5.74, 10.18, 41.04], [5.06, 9.2, 39.35], [3.01, 9.2, 39.35], [2.33, 8.21, 37.65], [5.74, 10.18, 37.65], [5.06, 9.2, 35.96], [3.01, 9.2, 35.96], [2.32, 8.2, 34.29], [5.74, 10.19, 34.29], [5.06, 9.17, 32.63], [3.02, 9.22, 32.6], [2.18, 7.99, 31.28], [5.72, 10.17, 30.99], [7.62, 1.11, 52.5], [5.68, 1.27, 53.03], [7.79, 4.27, 51.2], [0.29, 2.33, 51.19], [7.79, 1.32, 49.48], [5.73, 1.32, 49.5], [5.06, 0.34, 47.81], [0.28, 2.31, 47.81], [7.79, 1.33, 46.12], [5.74, 1.33, 46.11], [5.06, 0.34, 44.42], [0.28, 2.31, 44.42], [7.79, 1.33, 42.73], [5.74, 1.33, 42.73], [7.79, 4.28, 41.04], [0.28, 2.31, 41.04], [7.79, 1.33, 39.35], [5.74, 1.33, 39.35], [5.06, 0.34, 37.65], [0.28, 2.31, 37.65], [7.79, 1.33, 35.96], [5.74, 1.33, 35.96], [5.07, 0.35, 34.28], [0.27, 2.3, 34.26], [7.81, 1.33, 32.54], [5.75, 1.38, 32.57], [4.88, 0.15, 31.26], [0.21, 2.28, 30.68], [7.62, 7.01, 52.5], [5.68, 7.18, 53.03], [7.79, 10.18, 51.2], [0.29, 8.23, 51.19], [7.79, 7.22, 49.48], [5.73, 7.22, 49.5], [5.06, 6.24, 47.81], [0.28, 8.21, 47.81], [7.79, 7.23, 46.12], [5.74, 7.23, 46.11], [5.06, 6.24, 44.42], [0.28, 8.21, 44.42], [7.79, 7.23, 42.73], [5.74, 7.23, 42.73], [7.79, 10.18, 41.04], [0.28, 8.21, 41.04], [7.79, 7.23, 39.35], [5.74, 7.23, 39.35], [5.06, 6.24, 37.65], [0.28, 8.21, 37.65], [7.79, 7.23, 35.96], [5.74, 7.23, 35.96], [5.05, 6.23, 34.3], [0.27, 8.22, 34.28], [7.79, 7.22, 32.61], [5.75, 7.24, 32.6], [4.9, 6.04, 31.27], [0.26, 8.2, 30.91]], "relaxed_positions_A": [[0.01, 1.43, 7.45], [4.1, 1.38, 7.51], [2.07, 1.3, 8.07], [6.13, 1.26, 8.05], [8.16, 4.05, 8.21], [4.18, 4.57, 8.27], [1.9, 2.95, 9.08], [6.3, 2.93, 9.03], [5.84, 5.67, 9.23], [2.52, 5.72, 9.25], [6.1, 11.78, 9.43], [2.06, 11.71, 9.34], [6.6, 8.8, 9.53], [1.73, 8.58, 9.76], [0.02, 4.57, 10.43], [3.66, 7.38, 10.4], [8.13, 7.49, 8.91], [4.12, 3.99, 10.65], [6.16, 10.19, 10.81], [1.99, 10.26, 10.84], [6.13, 4.52, 10.9], [2.07, 4.44, 10.87], [4.07, 9.98, 10.99], [8.17, 1.46, 11.15], [4.15, 1.39, 11.19], [8.19, 10.74, 11.26], [6.38, 2.8, 12.1], [1.81, 2.85, 12.15], [2.43, 0.03, 12.3], [5.75, 0.02, 12.32], [2.3, 5.98, 12.19], [5.98, 5.85, 12.36], [1.86, 9.05, 12.6], [6.35, 9.03, 12.56], [0.0, 1.11, 13.49], [4.1, 10.35, 13.5], [0.0, 10.28, 13.54], [4.1, 1.86, 13.63], [2.05, 7.37, 13.73], [6.14, 7.37, 13.73], [2.05, 1.47, 13.83], [6.14, 1.47, 13.83], [4.1, 7.76, 13.93], [0.0, 4.38, 14.02], [4.1, 4.45, 14.06], [0.0, 7.01, 14.08], [1.79, 3.09, 15.07], [6.41, 3.09, 15.07], [5.75, 5.9, 15.25], [2.44, 5.9, 15.25], [5.96, 0.0, 15.25], [2.23, 0.0, 15.25], [6.41, 8.72, 15.43], [1.79, 8.72, 15.43], [0.0, 4.79, 16.43], [4.1, 7.35, 16.44], [0.0, 7.42, 16.48], [4.1, 4.04, 16.57], [6.14, 10.34, 16.67], [2.05, 10.34, 16.67], [6.14, 4.43, 16.77], [2.05, 4.43, 16.77], [4.1, 9.95, 16.87], [0.0, 1.52, 16.96], [4.1, 1.45, 17.0], [0.0, 10.69, 17.02], [6.41, 2.82, 18.01], [1.79, 2.82, 18.01], [2.44, 0.0, 18.19], [5.75, 0.0, 18.19], [2.23, 5.9, 18.19], [5.96, 5.9, 18.19], [1.79, 8.99, 18.37], [6.41, 8.99, 18.37], [0.0, 1.11, 19.37], [4.1, 10.35, 19.38], [0.0, 10.28, 19.42], [4.1, 1.86, 19.51], [2.05, 7.37, 19.61], [6.14, 7.37, 19.61], [2.05, 1.47, 19.71], [6.14, 1.47, 19.71], [4.1, 7.76, 19.81], [0.0, 4.38, 19.9], [4.1, 4.45, 19.94], [0.0, 7.01, 19.96], [1.79, 3.09, 20.95], [6.41, 3.09, 20.95], [5.75, 5.9, 21.13], [2.44, 5.9, 21.13], [5.96, 0.0, 21.13], [2.23, 0.0, 21.13], [6.41, 8.72, 21.31], [1.79, 8.72, 21.31], [0.0, 4.79, 22.31], [4.1, 7.35, 22.32], [0.0, 7.42, 22.36], [4.1, 4.04, 22.45], [6.14, 10.34, 22.55], [2.05, 10.34, 22.55], [6.14, 4.43, 22.65], [2.05, 4.43, 22.65], [4.1, 9.95, 22.75], [0.02, 1.52, 22.87], [4.09, 1.4, 22.84], [8.19, 10.6, 22.92], [6.51, 2.87, 23.94], [1.68, 2.9, 23.97], [2.47, 0.09, 23.98], [5.73, 0.07, 24.0], [2.22, 6.0, 23.97], [5.99, 6.02, 23.95], [1.9, 9.11, 24.37], [6.25, 9.06, 24.34], [0.01, 1.04, 25.15], [4.06, 10.33, 25.18], [8.18, 10.29, 25.31], [4.12, 1.91, 25.56], [2.05, 7.32, 25.4], [6.1, 7.31, 25.45], [2.06, 1.54, 25.63], [6.18, 1.46, 25.57], [4.05, 7.89, 25.77], [0.07, 4.15, 25.88], [4.52, 3.9, 27.24], [8.17, 7.26, 25.71], [1.58, 2.95, 26.88], [6.52, 3.0, 26.85], [5.57, 5.92, 26.95], [2.25, 6.22, 27.11], [6.18, 11.7, 26.96], [1.94, 11.69, 26.94], [6.39, 8.66, 27.38], [1.5, 8.81, 27.63], [4.07, 7.31, 28.02], [0.22, 6.94, 28.04], [6.0, 10.31, 28.26], [1.99, 10.51, 28.41], [3.99, 10.18, 28.4], [8.16, 10.65, 29.5], [2.2, 5.06, 52.59], [0.26, 5.23, 53.12], [2.38, 8.23, 51.29], [3.06, 6.28, 51.27], [2.37, 5.28, 49.57], [0.32, 5.28, 49.58], [7.84, 4.3, 47.89], [3.05, 6.27, 47.89], [2.38, 5.28, 46.2], [0.32, 5.28, 46.2], [7.84, 4.3, 44.51], [3.05, 6.27, 44.51], [2.38, 5.28, 42.82], [0.32, 5.28, 42.82], [2.38, 8.23, 41.12], [3.05, 6.27, 41.12], [2.38, 5.28, 39.43], [0.32, 5.28, 39.43], [7.84, 4.3, 37.74], [3.05, 6.27, 37.74], [2.38, 5.28, 36.05], [0.32, 5.28, 36.05], [7.82, 4.28, 34.38], [3.04, 6.26, 34.36], [2.35, 5.25, 32.7], [0.31, 5.29, 32.69], [7.67, 4.08, 31.33], [2.97, 6.16, 30.9], [2.2, 10.96, 52.59], [0.26, 11.13, 53.12], [2.38, 2.33, 51.29], [3.06, 0.38, 51.27], [2.37, 11.18, 49.57], [0.32, 11.18, 49.58], [7.84, 10.2, 47.89], [3.05, 0.36, 47.89], [2.38, 11.18, 46.2], [0.32, 11.18, 46.2], [7.84, 10.2, 44.51], [3.05, 0.36, 44.51], [2.38, 11.18, 42.82], [0.32, 11.18, 42.82], [2.38, 2.33, 41.12], [3.05, 0.36, 41.12], [2.38, 11.18, 39.43], [0.32, 11.18, 39.43], [7.84, 10.2, 37.74], [3.05, 0.36, 37.74], [2.38, 11.18, 36.05], [0.32, 11.18, 36.05], [7.85, 10.21, 34.32], [3.06, 0.36, 34.36], [2.38, 11.19, 32.68], [0.33, 11.2, 32.58], [7.88, 10.23, 30.82], [2.98, 0.34, 30.83], [4.94, 3.09, 52.59], [2.99, 3.26, 53.12], [5.11, 6.26, 51.29], [5.79, 4.32, 51.27], [5.1, 3.31, 49.57], [3.05, 3.31, 49.58], [2.38, 2.33, 47.89], [5.78, 4.3, 47.89], [5.11, 3.31, 46.2], [3.05, 3.31, 46.2], [2.38, 2.33, 44.51], [5.78, 4.3, 44.51], [5.11, 3.31, 42.82], [3.05, 3.31, 42.82], [5.11, 6.26, 41.12], [5.78, 4.3, 41.12], [5.11, 3.31, 39.43], [3.05, 3.31, 39.43], [2.38, 2.33, 37.74], [5.78, 4.3, 37.74], [5.11, 3.31, 36.05], [3.05, 3.31, 36.05], [2.37, 2.31, 34.38], [5.77, 4.3, 34.35], [5.09, 3.32, 32.65], [3.04, 3.32, 32.67], [2.16, 2.13, 31.32], [5.72, 4.25, 30.8], [4.94, 9.0, 52.59], [2.99, 9.16, 53.12], [5.11, 0.36, 51.29], [5.79, 10.22, 51.27], [5.1, 9.21, 49.57], [3.05, 9.21, 49.58], [2.38, 8.23, 47.89], [5.78, 10.2, 47.89], [5.11, 9.22, 46.2], [3.05, 9.22, 46.2], [2.38, 8.23, 44.51], [5.78, 10.2, 44.51], [5.11, 9.22, 42.82], [3.05, 9.22, 42.82], [5.11, 0.36, 41.12], [5.78, 10.2, 41.12], [5.11, 9.22, 39.43], [3.05, 9.22, 39.43], [2.38, 8.23, 37.74], [5.78, 10.2, 37.74], [5.11, 9.22, 36.05], [3.05, 9.22, 36.05], [2.36, 8.22, 34.37], [5.79, 10.2, 34.36], [5.1, 9.19, 32.7], [3.06, 9.24, 32.67], [2.21, 7.98, 31.38], [5.77, 10.18, 31.03], [7.67, 1.13, 52.59], [5.72, 1.29, 53.12], [7.84, 4.29, 51.29], [0.33, 2.35, 51.27], [7.83, 1.34, 49.57], [5.78, 1.34, 49.58], [5.11, 0.36, 47.89], [0.32, 2.33, 47.89], [7.84, 1.35, 46.2], [5.78, 1.35, 46.2], [5.11, 0.36, 44.51], [0.32, 2.33, 44.51], [7.84, 1.35, 42.82], [5.78, 1.35, 42.82], [7.84, 4.3, 41.12], [0.32, 2.33, 41.12], [7.84, 1.35, 39.43], [5.78, 1.35, 39.43], [5.11, 0.36, 37.74], [0.32, 2.33, 37.74], [7.84, 1.35, 36.05], [5.78, 1.35, 36.05], [5.11, 0.36, 34.37], [0.31, 2.32, 34.34], [7.86, 1.35, 32.64], [5.8, 1.39, 32.66], [4.92, 0.17, 31.35], [0.23, 2.29, 30.75], [7.67, 7.03, 52.59], [5.72, 7.19, 53.12], [7.84, 10.19, 51.29], [0.33, 8.25, 51.27], [7.83, 7.24, 49.57], [5.78, 7.24, 49.58], [5.11, 6.26, 47.89], [0.32, 8.23, 47.89], [7.84, 7.25, 46.2], [5.78, 7.25, 46.2], [5.11, 6.26, 44.51], [0.32, 8.23, 44.51], [7.84, 7.25, 42.82], [5.78, 7.25, 42.82], [7.84, 10.2, 41.12], [0.32, 8.23, 41.12], [7.84, 7.25, 39.43], [5.78, 7.25, 39.43], [5.11, 6.26, 37.74], [0.32, 8.23, 37.74], [7.84, 7.25, 36.05], [5.78, 7.25, 36.05], [5.1, 6.25, 34.38], [0.31, 8.24, 34.36], [7.84, 7.23, 32.69], [5.8, 7.26, 32.68], [4.93, 6.03, 31.37], [0.27, 8.19, 30.93]], "largest_force_eV_per_A": 0.032}, "notes_on_the_results": {"warnings": ["PbZrO₃'s bare levels, and so the dipole, are those of its partly filled plane, and may be far from a real surface's. So may the line-up, where the crystals hardly bond.", "The joined cell has rearranged, moving an atom of Pb in PbZrO₃ by 1.6 Å, and another search could end elsewhere."]}, "run_times": ["structure search with the learned potential PET-MAD and D3 (308 atoms): 1,018 s on 16 vCPUs (AMD EPYC).", "r²SCAN+rVV10 potentials and edges of a bulk crystal in our DFT code, 2 runs (2 to 40 atoms): 4 to 16 s each on 16 vCPUs (AMD EPYC, Intel Xeon).", "HSE06 band edges of a bulk crystal in our DFT code (40 atoms): 50 s on 60 vCPUs (AMD EPYC).", "HSE06 band edges of a bulk crystal in our DFT code (2 atoms): 8 s on 16 vCPUs (Intel Xeon).", "r²SCAN+rVV10 relaxation of a slab in our DFT code, 5 runs (140 to 308 atoms): 112 to 3,130 s each on 16 vCPUs (AMD EPYC, Intel Xeon).", "r²SCAN+rVV10 single point of a slab in our DFT code, 2 runs (308 atoms): 536 to 603 s each on 60 vCPUs (Intel Xeon).", "r²SCAN+rVV10 single point of a slab in our DFT code, 3 runs (140 to 168 atoms): 86 to 186 s each on 16 vCPUs (AMD EPYC, Intel Xeon)."]}